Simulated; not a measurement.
{"series": "Wet etching of Si(SiH₃)F₂–SiH₃ by F⁻", "what_changes": "the number of explicit waters", "about": "These values are gathered from the members' own records, and the series may have further members that aren't given here. A pair of members is compared in the methods that have both. The methods disagree on it if two put it in opposite orders, each by more than any stated margin, and it's otherwise too close to tell if one is within that margin. Signs are counted likewise. A percentage is null where the mean size is within the margin. Agreement between methods doesn't show that they're right.", "quantities": [{"quantity": "the free-energy barrier at 25 °C, in kJ/mol, as the largest rise from the separate reactants, their complex or an intermediate", "methods_and_checks": ["Each cluster is a free molecule, whose name gives the bond that breaks after a dash, or as atoms 1 and 2 of its SMILES, and one step's rate isn't a film's etch rate. The functionals' values are def2-TZVPD single points by PySCF 2.15.1, in SMD water unless another continuum is named, on B3LYP-D4's structures, which a learned potential proposed, and with B3LYP-D4's vibrations. Any CCSD(T) is Psi4 1.11's DLPNO, with MP2's correction to the basis limit and ωB97M-V's solvation. The separate reactants are the cluster alone, and the etchant with its waters, each at 1 mol/L but for water, which is pure. Every method's barrier is along the path whose top is the lowest found by ωB97M-V, though it may start from a minimum beside that path, and every method's highest free energy is on that same path, which needn't be the lowest by the other methods. These calculations missed their check against measurements. ωB97M-V's barriers are 13 kJ/mol (17%) off on average for molecules in water, and order 49 of 53 clearly different pairs rightly, but its differences are about as far off as the measured ones are large. Against films' etch rates it's 27 kJ/mol (30%) off for Si, Ge and their compounds, and 44 (54%) too low for metals' oxides. It orders only 24 of 35 clear pairs of films rightly, and wrongly makes nitride faster than silica in dilute HF, and Ge slower than Si in H₂O₂.", {"for": ["no further water molecules", "1 further water molecule"], "about": "The continuum alone hydrates a small ion too weakly, so with few waters the separate reactants lie too high, by tens of kJ/mol where there are none, and the levels above them are too low. The barrier can still be much higher, with so little water to carry a proton or hydrate the group that leaves."}], "members": [{"member": "no further water molecules", "note": "Associative. Its record lists a doubt.", "ωB97M-V": 65.9, "PBE0-D3(BJ)": 74.0, "r²SCAN-D4": 71.3, "LC-ωPBE-D3(BJ)": 89.0, "CCSD(T)": 61.7, "ωB97M-V in C-PCM": 65.7}, {"member": "1 further water molecule", "note": "Associative. Its record lists a doubt.", "ωB97M-V": 62.8, "PBE0-D3(BJ)": 67.7, "r²SCAN-D4": 64.8, "LC-ωPBE-D3(BJ)": 82.9, "CCSD(T)": 62.1, "ωB97M-V in C-PCM": 61.2}, {"member": "2 further water molecules", "note": "Associative.", "ωB97M-V": 58.0, "PBE0-D3(BJ)": 63.6, "r²SCAN-D4": 59.0, "LC-ωPBE-D3(BJ)": 77.5, "CCSD(T)": 62.6, "ωB97M-V in C-PCM": 53.2}, {"member": "3 further water molecules", "note": "Associative.", "ωB97M-V": 56.6, "PBE0-D3(BJ)": 59.9, "r²SCAN-D4": 54.7, "LC-ωPBE-D3(BJ)": 74.2, "CCSD(T)": 58.7, "ωB97M-V in C-PCM": 55.6}, {"member": "4 further water molecules", "note": "Associative.", "ωB97M-V": 64.4, "PBE0-D3(BJ)": 72.8, "r²SCAN-D4": 62.1, "LC-ωPBE-D3(BJ)": 88.4, "CCSD(T)": 79.4, "ωB97M-V in C-PCM": 57.8}, {"member": "6 further water molecules", "note": "Associative. Its record lists a doubt.", "ωB97M-V": 62.4, "PBE0-D3(BJ)": 69.1, "r²SCAN-D4": 60.1, "LC-ωPBE-D3(BJ)": 88.2, "ωB97M-V in C-PCM": 66.6}], "agreement": {"margin": 4.0, "all methods": {"on_each_member's_sign": {"agree": 6, "disagree": 0}, "on_each_pair's_order": {"agree": 1, "disagree": 2, "too_close_to_tell": 12}}, "PBE0-D3(BJ) against ωB97M-V": {"on_each_member's_sign": {"agree": 6, "disagree": 0}, "on_each_pair's_order": {"agree": 8, "disagree": 0, "too_close_to_tell": 7}, "mean_difference": 6.17, "mean_absolute_difference_as_percent_of_the_mean_size": 10.0, "mean_absolute_difference_in_changes_between_members_as_percent_of_their_mean_size": 54.8}, "r²SCAN-D4 against ωB97M-V": {"on_each_member's_sign": {"agree": 6, "disagree": 0}, "on_each_pair's_order": {"agree": 6, "disagree": 0, "too_close_to_tell": 9}, "mean_difference": 0.317, "mean_absolute_difference_as_percent_of_the_mean_size": 4.0, "mean_absolute_difference_in_changes_between_members_as_percent_of_their_mean_size": 82.1}, "LC-ωPBE-D3(BJ) against ωB97M-V": {"on_each_member's_sign": {"agree": 6, "disagree": 0}, "on_each_pair's_order": {"agree": 8, "disagree": 0, "too_close_to_tell": 7}, "mean_difference": 21.7, "mean_absolute_difference_as_percent_of_the_mean_size": 35.2, "mean_absolute_difference_in_changes_between_members_as_percent_of_their_mean_size": 87.0}, "ωB97M-V in C-PCM against ωB97M-V": {"on_each_member's_sign": {"agree": 6, "disagree": 0}, "on_each_pair's_order": {"agree": 7, "disagree": 0, "too_close_to_tell": 8}, "mean_difference": -1.67, "mean_absolute_difference_as_percent_of_the_mean_size": 5.0, "mean_absolute_difference_in_changes_between_members_as_percent_of_their_mean_size": 103.5}, "CCSD(T) against ωB97M-V": {"on_each_member's_sign": {"agree": 5, "disagree": 0}, "on_each_pair's_order": {"agree": 2, "disagree": 0, "too_close_to_tell": 8}, "mean_difference": 3.36, "mean_absolute_difference_as_percent_of_the_mean_size": 8.6, "mean_absolute_difference_in_changes_between_members_as_percent_of_their_mean_size": 174.8}}}, {"quantity": "the path's highest free energy above the separate reactants at 25 °C, in kJ/mol", "methods_and_checks": ["Each cluster is a free molecule, whose name gives the bond that breaks after a dash, or as atoms 1 and 2 of its SMILES, and one step's rate isn't a film's etch rate. The functionals' values are def2-TZVPD single points by PySCF 2.15.1, in SMD water unless another continuum is named, on B3LYP-D4's structures, which a learned potential proposed, and with B3LYP-D4's vibrations. Any CCSD(T) is Psi4 1.11's DLPNO, with MP2's correction to the basis limit and ωB97M-V's solvation. The separate reactants are the cluster alone, and the etchant with its waters, each at 1 mol/L but for water, which is pure. Every method's barrier is along the path whose top is the lowest found by ωB97M-V, though it may start from a minimum beside that path, and every method's highest free energy is on that same path, which needn't be the lowest by the other methods. These calculations missed their check against measurements. ωB97M-V's barriers are 13 kJ/mol (17%) off on average for molecules in water, and order 49 of 53 clearly different pairs rightly, but its differences are about as far off as the measured ones are large. Against films' etch rates it's 27 kJ/mol (30%) off for Si, Ge and their compounds, and 44 (54%) too low for metals' oxides. It orders only 24 of 35 clear pairs of films rightly, and wrongly makes nitride faster than silica in dilute HF, and Ge slower than Si in H₂O₂.", {"for": ["no further water molecules", "1 further water molecule"], "about": "The continuum alone hydrates a small ion too weakly, so with few waters the separate reactants lie too high, by tens of kJ/mol where there are none, and the levels above them are too low. The barrier can still be much higher, with so little water to carry a proton or hydrate the group that leaves."}], "members": [{"member": "no further water molecules", "ωB97M-V": 17.1, "PBE0-D3(BJ)": 19.7, "r²SCAN-D4": 14.9, "LC-ωPBE-D3(BJ)": 20.7, "CCSD(T)": 18.4, "ωB97M-V in C-PCM": 17.7}, {"member": "1 further water molecule", "ωB97M-V": 27.7, "PBE0-D3(BJ)": 29.2, "r²SCAN-D4": 25.9, "LC-ωPBE-D3(BJ)": 34.9, "CCSD(T)": 28.5, "ωB97M-V in C-PCM": 30.2}, {"member": "2 further water molecules", "ωB97M-V": 29.1, "PBE0-D3(BJ)": 43.8, "r²SCAN-D4": 32.4, "LC-ωPBE-D3(BJ)": 57.7, "CCSD(T)": 39.7, "ωB97M-V in C-PCM": 23.5}, {"member": "3 further water molecules", "ωB97M-V": 46.7, "PBE0-D3(BJ)": 58.1, "r²SCAN-D4": 47.1, "LC-ωPBE-D3(BJ)": 72.6, "CCSD(T)": 56.4, "ωB97M-V in C-PCM": 42.1}, {"member": "4 further water molecules", "ωB97M-V": 64.4, "PBE0-D3(BJ)": 72.8, "r²SCAN-D4": 62.1, "LC-ωPBE-D3(BJ)": 88.4, "CCSD(T)": 79.4, "ωB97M-V in C-PCM": 55.7}, {"member": "6 further water molecules", "ωB97M-V": 62.4, "PBE0-D3(BJ)": 69.1, "r²SCAN-D4": 60.1, "LC-ωPBE-D3(BJ)": 88.2, "ωB97M-V in C-PCM": 59.6}], "agreement": {"margin": 4.0, "all methods": {"on_each_member's_sign": {"agree": 6, "disagree": 0}, "on_each_pair's_order": {"agree": 13, "disagree": 1, "too_close_to_tell": 1}}, "PBE0-D3(BJ) against ωB97M-V": {"on_each_member's_sign": {"agree": 6, "disagree": 0}, "on_each_pair's_order": {"agree": 13, "disagree": 0, "too_close_to_tell": 2}, "mean_difference": 7.55, "mean_absolute_difference_as_percent_of_the_mean_size": 18.3, "mean_absolute_difference_in_changes_between_members_as_percent_of_their_mean_size": 26.3}, "r²SCAN-D4 against ωB97M-V": {"on_each_member's_sign": {"agree": 6, "disagree": 0}, "on_each_pair's_order": {"agree": 13, "disagree": 0, "too_close_to_tell": 2}, "mean_difference": -0.817, "mean_absolute_difference_as_percent_of_the_mean_size": 5.0, "mean_absolute_difference_in_changes_between_members_as_percent_of_their_mean_size": 10.2}, "LC-ωPBE-D3(BJ) against ωB97M-V": {"on_each_member's_sign": {"agree": 6, "disagree": 0}, "on_each_pair's_order": {"agree": 13, "disagree": 0, "too_close_to_tell": 2}, "mean_difference": 19.2, "mean_absolute_difference_as_percent_of_the_mean_size": 46.5, "mean_absolute_difference_in_changes_between_members_as_percent_of_their_mean_size": 51.1}, "ωB97M-V in C-PCM against ωB97M-V": {"on_each_member's_sign": {"agree": 6, "disagree": 0}, "on_each_pair's_order": {"agree": 13, "disagree": 0, "too_close_to_tell": 2}, "mean_difference": -3.1, "mean_absolute_difference_as_percent_of_the_mean_size": 10.0, "mean_absolute_difference_in_changes_between_members_as_percent_of_their_mean_size": 21.3}, "CCSD(T) against ωB97M-V": {"on_each_member's_sign": {"agree": 5, "disagree": 0}, "on_each_pair's_order": {"agree": 9, "disagree": 0, "too_close_to_tell": 1}, "mean_difference": 7.48, "mean_absolute_difference_as_percent_of_the_mean_size": 20.2, "mean_absolute_difference_in_changes_between_members_as_percent_of_their_mean_size": 33.2}}}]}